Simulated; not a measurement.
{"material": "amorphous Ge₃₀As₁₂Te₃₃.₆Se₂₄.₄", "family": "chalcogenide glasses", "design": {"Ge": 30, "As": 12, "Sb": 0, "Si": 0, "Ga": 0, "chalcogens": {"Te": 58, "Se": 42}}, "nominal_atomic_percent": {"Ge": 30, "As": 12, "Te": 33.64, "Se": 24.36}, "method": "One small cell of this glass, which a learned potential quenched from the melt. r²SCAN-D3 in the DFT code relaxed the atoms without spin, in a cell whose volume the potential had set, and HSE06 was run on the result. A gap lies between a cell's highest filled and lowest empty levels at Γ. The gap without tail states leaves about four orbitals per hundred atoms out of each band. The formation energy is from the elements' crystals, with no correction. The quench is many orders of magnitude faster than any real melt's, and the glass has no hydrogen or pores, so a deposited film may be denser or lighter. This composition may crystallise or unmix when it is really melted. In tests r²SCAN-D3 lowered the potential's resting cells by 20 to 75 meV/atom, so the potential's structures are approximate.", "check_against_measurements": "None of these values has been checked against measurements.", "atoms_in_the_cell": {"As": 10, "Ge": 25, "Se": 20, "Te": 28}, "shows_crystalline_order": false, "formation_energy_ev_per_atom": -0.023, "r2scan_gap_ev": 0.69, "r2scan_gap_without_tail_states_ev": 1.294, "hse06_gap_ev": 1.063, "hse06_gap_without_tail_states_ev": 1.704, "relaxation": {"converged": true, "steps": 19, "energy_change_ev": -2.567, "largest_force_left_ev_per_angstrom": 0.034}, "structure_from_the_learned_potential": {"cubic_cell_side_angstrom": 13.845, "positions_angstrom": {"As": [[13.405, 7.824, 6.557], [6.543, 2.182, 11.577], [0.575, 0.681, 7.46], [1.063, 4.832, 13.431], [2.356, 3.403, 1.148], [12.536, 10.825, 11.235], [3.726, 10.501, 8.598], [8.843, 1.416, 12.144], [1.812, 6.915, 0.765], [0.589, 3.798, 2.859]], "Ge": [[1.093, 7.536, 4.654], [6.042, 0.356, 8.596], [11.98, 4.016, 12.441], [2.207, 13.137, 0.304], [4.045, 1.987, 6.162], [13.328, 0.734, 0.796], [0.226, 6.334, 2.632], [6.717, 4.477, 7.67], [11.372, 6.971, 5.512], [3.879, 9.265, 3.405], [11.874, 7.378, 1.897], [11.733, 5.255, 8.754], [9.709, 7.276, 10.65], [10.09, 13.242, 1.203], [4.816, 7.216, 4.613], [6.064, 5.051, 5.235], [12.8, 11.422, 8.09], [6.126, 10.053, 8.119], [5.223, 0.209, 12.259], [9.558, 12.535, 7.037], [9.916, 9.437, 13.444], [11.086, 2.919, 9.43], [7.108, 10.153, 4.368], [10.438, 0.614, 8.455], [3.866, 11.665, 10.793]], "Se": [[12.505, 2.724, 1.838], [11.722, 13.366, 13.34], [12.247, 12.96, 9.819], [9.59, 3.635, 11.344], [0.552, 12.283, 6.571], [13.708, 9.705, 9.468], [4.672, 13.614, 6.64], [0.689, 13.063, 2.17], [1.523, 9.659, 3.672], [10.897, 10.556, 6.958], [1.12, 1.094, 12.96], [7.569, 12.015, 8.371], [13.061, 2.576, 10.677], [12.187, 9.137, 0.267], [4.873, 11.194, 4.343], [6.07, 11.887, 11.756], [6.554, 8.518, 6.252], [3.43, 0.178, 10.615], [11.825, 4.91, 4.382], [2.919, 6.691, 5.971]], "Te": [[3.853, 8.29, 10.023], [8.484, 11.204, 0.896], [6.831, 8.12, 2.315], [11.235, 13.053, 3.539], [9.731, 3.426, 4.904], [8.772, 1.649, 0.933], [8.161, 5.457, 3.749], [8.551, 7.109, 13.248], [2.2, 10.899, 12.731], [8.729, 13.176, 4.631], [10.317, 5.475, 0.87], [3.633, 5.577, 2.06], [0.184, 5.508, 7.563], [9.762, 6.528, 7.558], [4.269, 3.568, 8.223], [4.563, 0.17, 0.935], [6.654, 8.532, 10.179], [2.609, 4.563, 11.326], [4.938, 5.741, 12.175], [9.98, 10.047, 10.836], [5.276, 2.847, 4.04], [12.316, 6.442, 11.076], [1.592, 1.895, 5.347], [4.713, 9.322, 0.913], [6.091, 3.676, 13.674], [7.896, 2.02, 7.367], [12.075, 1.591, 6.603], [10.553, 8.688, 3.775]]}}, "structure_relaxed_by_dft": {"cubic_cell_side_angstrom": 13.845, "positions_angstrom": {"As": [[13.535, 7.763, 6.431], [6.738, 2.25, 11.419], [0.265, 0.567, 7.533], [1.174, 4.869, 13.232], [2.554, 3.588, 0.999], [12.7, 10.691, 11.07], [3.351, 10.508, 8.768], [8.974, 1.535, 12.169], [1.898, 7.053, 0.369], [0.845, 3.927, 2.736]], "Ge": [[1.16, 7.345, 4.493], [5.714, 0.742, 8.469], [12.168, 3.963, 12.399], [2.371, 13.3, 0.178], [3.629, 2.032, 6.065], [13.557, 0.853, 0.837], [0.405, 6.4, 2.261], [6.926, 4.334, 7.648], [11.453, 6.971, 5.486], [4.286, 9.069, 3.942], [11.975, 7.485, 1.867], [11.666, 5.438, 8.762], [9.474, 7.236, 10.684], [10.125, 13.351, 1.143], [4.876, 6.967, 5.181], [6.213, 4.825, 5.242], [12.809, 11.287, 7.935], [5.72, 9.899, 8.185], [5.379, 0.36, 12.203], [9.343, 12.462, 7.063], [9.951, 9.627, 13.388], [10.937, 3.151, 9.406], [7.696, 9.77, 5.072], [9.785, 0.998, 8.641], [3.806, 11.927, 10.772]], "Se": [[12.676, 2.747, 1.956], [11.887, 13.529, 13.425], [12.5, 12.724, 9.838], [9.647, 3.8, 11.533], [0.503, 12.241, 6.434], [13.596, 9.419, 9.245], [4.207, 13.697, 6.739], [1.024, 13.221, 2.16], [1.951, 9.542, 4.038], [10.78, 10.447, 7.059], [1.199, 1.239, 12.892], [7.182, 11.8, 8.134], [13.03, 2.644, 10.427], [12.202, 9.272, 0.235], [5.408, 10.763, 5.161], [6.036, 11.978, 11.613], [5.972, 7.682, 7.255], [3.474, 0.464, 10.68], [11.93, 4.941, 4.306], [2.742, 6.019, 5.678]], "Te": [[3.443, 8.466, 10.417], [8.411, 11.528, 0.454], [7.426, 8.376, 2.753], [11.041, 12.874, 3.498], [9.879, 3.444, 4.816], [8.795, 1.765, 0.953], [8.103, 5.216, 3.509], [8.597, 7.313, 13.395], [2.226, 11.031, 12.694], [8.465, 12.479, 4.424], [10.395, 5.653, 0.833], [3.83, 5.855, 1.682], [0.199, 5.579, 7.753], [9.775, 6.695, 7.437], [4.446, 3.372, 8.193], [4.724, 0.257, 0.882], [6.224, 8.813, 10.671], [2.422, 4.411, 11.003], [4.889, 5.556, 11.393], [9.969, 9.981, 10.775], [4.913, 2.924, 3.978], [12.051, 6.543, 11.161], [1.085, 2.096, 5.566], [5.105, 9.205, 1.487], [6.056, 3.942, 13.297], [7.854, 1.852, 6.872], [11.659, 1.106, 6.629], [11.032, 8.915, 3.815]]}}, "run_times": ["a learned potential's quench at 0.5 K/ps in LAMMPS, 4 melts to a run, 4 runs (399 to 401 atoms): 5,335 to 5,434 s each on 4 vCPUs (AMD EPYC).", "a learned potential's quench of 6 small cells in LAMMPS (81 atoms): 188 s on 4 vCPUs (AMD EPYC).", "r²SCAN-D3 relaxation, 6 runs (80 to 83 atoms): 173 to 700 s each on 16 vCPUs (Intel Xeon).", "r²SCAN-D3 single point, 6 runs (80 to 83 atoms): 11 to 54 s each on 16 vCPUs (AMD EPYC, Intel Xeon).", "HSE06 single point, 6 runs (80 to 83 atoms): 45 to 98 s each on 16 vCPUs (Intel Xeon)."]}